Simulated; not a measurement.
{"formula": "CaPd5Si3", "space_group": "Pnma", "property": "Bader charges", "method": {"name": "r²SCAN, with Bader's analysis of the density", "program": "our DFT code", "known_error": "In our tests on over 100 crystals, our DFT code's and VASP's mean charges of an element differed by 0.01 e in the median, and by about 0.3 e at most, in perchlorates, where our DFT code's match a calculation with all the electrons."}, "notes": ["Sites are numbered by element in the order of the structure's list, and are given only where an element's atoms differ by 0.05 e or more.", "A Bader charge is not an oxidation state: in a salt it's usually smaller, and in an alloy it also counts how the atoms share the space.", "Our own script averages the atoms' charges, and gives any maximum of the density on a bond between two like atoms of a non-metal or metalloid to those atoms.", "Electrons between the atoms, as in an electride, count as an atom's unless the density has a maximum there."], "structure": {"cell": {"a": 19.531, "b": 3.994, "c": 7.297}, "sites": [["Ca", "4c", 0.1429, 0.25, 0.1238], ["Pd", "4c", 0.0122, 0.25, 0.3776], ["Pd", "4c", 0.1162, 0.25, 0.6465], ["Pd", "4c", 0.297, 0.25, 0.9377], ["Pd", "4c", 0.2993, 0.25, 0.332], ["Pd", "4c", 0.4927, 0.25, 0.6263], ["Si", "4c", 0.2395, 0.25, 0.6343], ["Si", "4c", 0.4164, 0.25, 0.9071], ["Si", "4c", 0.4236, 0.25, 0.3501]], "relaxed_in": "r²SCAN", "starting_structure": "a guess, made by putting other elements into another crystal's structure, and relaxing or resizing it with learned potentials"}, "values": {"mean_charges_e": {"Ca": 1.42, "Pd": -0.58, "Si": 0.5}, "charges_of_unlike_sites_e": {"Pd1": -0.66, "Pd2": -0.38, "Pd3": -0.71, "Pd4": -0.63, "Pd5": -0.54, "Si1": 0.41, "Si2": 0.57, "Si3": 0.52}, "mean_basin_volumes_Å3": {"Ca": 12.8, "Pd": 17.8, "Si": 13.4}}, "ground_state": {"method": "r²SCAN", "program": "our DFT code", "energy_above_hull_meV_per_atom": 0, "magnetic_order": "none"}, "run_times": {"this_property": ["Our DFT code, r²SCAN single point with Bader charges (36 atoms, 160 k-points): 95 s on 16 vCPUs (Intel Xeon)."]}}